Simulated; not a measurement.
{"formula": "SrPd4Si12", "space_group": "Im-3", "property": "orbital make-up of the electronic states", "method": {"name": "r²SCAN, with Löwdin's projections of the states", "program": "our DFT code", "known_error": "In our tests on 61 crystals, our DFT code and VASP agreed within 0.05 eV on a centre and 1 point on a share nine times in ten, but another choice of orbitals often changes a share by 10 to 60% of itself, and typically moves a centre by 0.1 eV, or by 0.3 for an early metal's d and 0.7 for a metal's p."}, "notes": ["Our DFT code projects the states on free atoms' orbitals, made orthogonal by Löwdin's method, and our own script averages over energy, so counts and shares are approximate.", "A shell's centre is the mean energy of the middle 80% of its filled states, over all its element's atoms, and its marks are the means around their 10% and 90% points. Its count includes its share of the bonds, so a formally empty shell has one too.", "Energies are from the Fermi level, and states are counted down to −12 eV, or −17 for Si 3p. A shell may have gaps between its marks, so its centre is a mean and needn't be a level. Weight in a distant band can pull a mark far out, and the centre too.", "Densities of states are of both spins, and are converged to about 5%, except beside narrow peaks and in dips. Those at the Fermi level are averaged over about 0.1 eV, so beside a steep edge they take in its tail.", "The rest of the states lies in shells that aren't named, such as most elements' outer s, or in no orbital, as between the atoms. Most metals' empty p shells aren't projected on, so their neighbours' counts and shares take in part of that weight.", "The empty d shell of Sr is projected on for the shares, and not for the counts.", "The d shell of Sr is wide enough to take in part of the neighbours' states, so its weight at the Fermi level can be too high."], "structure": {"cell": {"a": 8.395}, "sites": [["Sr", "2a", 0, 0, 0], ["Pd", "8c", 0.25, 0.25, 0.25], ["Si", "24g", 0, 0.1487, 0.3595]], "relaxed_in": "r²SCAN", "starting_structure": "a guess, made by putting other elements into a known structure and scaling its cell"}, "values": {"filled_shells": {"Pd 4d": {"electrons_per_atom": 9.2, "centre_eV": -4.16, "lower_mark_eV": -6.0, "upper_mark_eV": -2.5}, "Si 3p": {"electrons_per_atom": 2.7, "centre_eV": -3.26, "lower_mark_eV": -8.0, "upper_mark_eV": -0.5}}, "states_at_the_fermi_level_per_eV_per_atom": 0.47, "mean_states_per_eV_per_atom_in_ranges_from_the_fermi_level": {"−1.5 to 0 eV": 0.49, "−0.3 to 0 eV": 0.48, "0 to 0.3 eV": 0.47, "0 to 1.5 eV": 0.24}, "shares_at_the_fermi_level_percent": {"Si 3p": 79, "Pd 4d": 5, "Sr 4d": 3, "the rest": 12}, "states_at_the_fermi_level_per_eV_per_atom_of_its_element": {"Sr 4d": 0.26, "Pd 4d": 0.099, "Si 3p": 0.53}}, "ground_state": {"method": "r²SCAN", "program": "our DFT code", "energy_above_hull_meV_per_atom": 193, "magnetic_order": "none"}, "notes_on_the_results": {"notes": ["Within 1.5 eV of the Fermi level the density of states, per eV and atom and averaged over about 0.1 eV, is highest (0.59) at −1.20 eV. Within 1.5 eV of the Fermi level it is lowest (0.071) at +0.75 eV."]}, "run_times": {"this_property": ["Our DFT code, r²SCAN single point with density of states, 2 runs (17 atoms, 6×6×6 k-mesh, 11×11×11 k-mesh for the density of states): 14 to 16 s each on 16 vCPUs (AMD EPYC).", "Of these, the runs added for the analysis of the shells (methods run: r²SCAN) used 3.7 vCPU-minutes.", "Of these, the runs added for the analysis of the Fermi level (methods run: r²SCAN) used 4.3 vCPU-minutes.", "A calculation may also rest on runs that weren't added for it."]}}